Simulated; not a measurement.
{"series": "The (110) films of CuAl2 (θ phase) with both faces ending in Al that, as cut, lies 0.77 Å above the next layer, of Cu", "what_changes": "the thickness", "about": "These values are gathered from the members' own records, and the series may have further members that aren't given here. A pair of members is compared in the methods that have both. The methods disagree on it if two put it in opposite orders, each by more than any stated margin, and it's otherwise too close to tell if one is within that margin. Signs are counted likewise. A percentage is null where the mean size is within the margin. Agreement between methods doesn't show that they're right.", "quantities": [{"quantity": "the ballistic conductance per area along [001], in 1/(fΩ m²)", "methods_and_checks": ["Plane-wave DFT in VASP, for perfect, free-standing cuts through the crystal, relaxed in r²SCAN in their shortest repeat, and scaled to each other method's lattice. Sizes are nominal. The ballistic conductance counts the open channels at 300 K, and isn't a resistivity. It hasn't been checked against measurements."], "members": [{"member": "0.71 nm, of Al6Cu4", "r²SCAN": 0.985, "PBEsol": 1.03, "RPBE": 0.986}, {"member": "1.13 nm, of Al10Cu6", "r²SCAN": 0.922, "PBEsol": 0.963, "RPBE": 0.913}, {"member": "1.98 nm, of Al18Cu10", "r²SCAN": 1.02, "PBEsol": 1.06, "RPBE": 1.03}, {"member": "2.83 nm, of Al26Cu14", "r²SCAN": 0.997, "PBEsol": 1.02, "RPBE": 1.0}], "agreement": {"margin": 0.03, "all methods": {"on_each_member's_sign": {"agree": 4, "disagree": 0}, "on_each_pair's_order": {"agree": 3, "disagree": 0, "too_close_to_tell": 3}}, "PBEsol against r²SCAN": {"on_each_member's_sign": {"agree": 4, "disagree": 0}, "on_each_pair's_order": {"agree": 3, "disagree": 0, "too_close_to_tell": 3}, "mean_difference": 0.0373, "mean_absolute_difference_as_percent_of_the_mean_size": 3.8, "mean_absolute_difference_in_changes_between_members_as_percent_of_their_mean_size": 21.9}, "RPBE against r²SCAN": {"on_each_member's_sign": {"agree": 4, "disagree": 0}, "on_each_pair's_order": {"agree": 4, "disagree": 0, "too_close_to_tell": 2}, "mean_difference": 0.00125, "mean_absolute_difference_as_percent_of_the_mean_size": 0.6, "mean_absolute_difference_in_changes_between_members_as_percent_of_their_mean_size": 19.3}}}, {"quantity": "the ballistic conductance per area along [1-1-1], in 1/(fΩ m²)", "methods_and_checks": ["Plane-wave DFT in VASP, for perfect, free-standing cuts through the crystal, relaxed in r²SCAN in their shortest repeat, and scaled to each other method's lattice. Sizes are nominal. The ballistic conductance counts the open channels at 300 K, and isn't a resistivity. It hasn't been checked against measurements."], "members": [{"member": "0.71 nm, of Al6Cu4", "r²SCAN": 1.07, "PBEsol": 1.1, "RPBE": 1.06}, {"member": "1.13 nm, of Al10Cu6", "r²SCAN": 0.862, "PBEsol": 0.908, "RPBE": 0.881}, {"member": "1.98 nm, of Al18Cu10", "r²SCAN": 0.87, "PBEsol": 0.918, "RPBE": 0.896}, {"member": "2.83 nm, of Al26Cu14", "r²SCAN": 0.867, "PBEsol": 0.889, "RPBE": 0.87}], "agreement": {"margin": 0.03, "all methods": {"on_each_member's_sign": {"agree": 4, "disagree": 0}, "on_each_pair's_order": {"agree": 3, "disagree": 0, "too_close_to_tell": 3}}, "PBEsol against r²SCAN": {"on_each_member's_sign": {"agree": 4, "disagree": 0}, "on_each_pair's_order": {"agree": 3, "disagree": 0, "too_close_to_tell": 3}, "mean_difference": 0.0365, "mean_absolute_difference_as_percent_of_the_mean_size": 4.0, "mean_absolute_difference_in_changes_between_members_as_percent_of_their_mean_size": 15.0}, "RPBE against r²SCAN": {"on_each_member's_sign": {"agree": 4, "disagree": 0}, "on_each_pair's_order": {"agree": 3, "disagree": 0, "too_close_to_tell": 3}, "mean_difference": 0.0095, "mean_absolute_difference_as_percent_of_the_mean_size": 1.6, "mean_absolute_difference_in_changes_between_members_as_percent_of_their_mean_size": 19.8}}}, {"quantity": "the excess energy over the bulk and any surplus element, for the nominal surface, as a mean of both faces, in J/m²", "methods_and_checks": ["Plane-wave DFT in VASP, for perfect, free-standing cuts through the crystal, relaxed in r²SCAN in their shortest repeat, and scaled to each other method's lattice. Sizes are nominal. The ballistic conductance counts the open channels at 300 K, and isn't a resistivity. It hasn't been checked against measurements."], "members": [{"member": "0.71 nm, of Al6Cu4", "r²SCAN": 0.99, "PBEsol": 1.1, "RPBE": 0.76}, {"member": "1.13 nm, of Al10Cu6", "r²SCAN": 1.02, "PBEsol": 1.13, "RPBE": 0.79}, {"member": "1.98 nm, of Al18Cu10", "r²SCAN": 1.04, "PBEsol": 1.15, "RPBE": 0.81}, {"member": "2.83 nm, of Al26Cu14", "r²SCAN": 1.04, "PBEsol": 1.15, "RPBE": 0.81}], "agreement": {"margin": 0.03, "all methods": {"on_each_member's_sign": {"agree": 4, "disagree": 0}, "on_each_pair's_order": {"agree": 2, "disagree": 0, "too_close_to_tell": 4}}, "PBEsol against r²SCAN": {"on_each_member's_sign": {"agree": 4, "disagree": 0}, "on_each_pair's_order": {"agree": 2, "disagree": 0, "too_close_to_tell": 4}, "mean_difference": 0.11, "mean_absolute_difference_as_percent_of_the_mean_size": 10.8, "mean_absolute_difference_in_changes_between_members_as_percent_of_their_mean_size": null}, "RPBE against r²SCAN": {"on_each_member's_sign": {"agree": 4, "disagree": 0}, "on_each_pair's_order": {"agree": 2, "disagree": 0, "too_close_to_tell": 4}, "mean_difference": -0.23, "mean_absolute_difference_as_percent_of_the_mean_size": 22.5, "mean_absolute_difference_in_changes_between_members_as_percent_of_their_mean_size": null}}}]}